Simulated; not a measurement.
{"series": "Adsorption of TiCl4 on hydroxylated amorphous oxides", "what_changes": "the oxide", "about": "These values are gathered from the members' own records, and the series may have further members that aren't given here. A pair of members is compared in the methods that have both. The methods disagree on it if two put it in opposite orders, each by more than any stated margin, and it's otherwise too close to tell if one is within that margin. Signs are counted likewise. A percentage is null where the mean size is within the margin. Agreement between methods doesn't show that they're right.", "quantities": [{"quantity": "adsorption energy, in eV", "methods_and_checks": ["Plane-wave PAW DFT, with one adsorbate in a periodic slab's cell. A learned potential proposed the poses, r²SCAN+rVV10 relaxed the best, and the other functionals took its lowest structure, which they relaxed again on metals and left as it was elsewhere, so another form may be lower in them. Each value is for the lowest structure found in which the adsorbate stays whole, counted from the clean slab and the free adsorbate, and is negative for binding. A member that reacted in every start, or in effect in its lowest structure, is missing. Reactions weren't searched for and no barrier was calculated, so a member with no remark on a lower product may be only metastable too. Members can also differ in their cell, as each one's coverage shows, and unlike surfaces in their slab's thickness and in how fully they're ended."], "members": [{"member": "amorphous Al₂O₃ with 7.2 OH per nm²", "note": "0.9 per nm²; Ti bonded to the surface's O at 2.12 Å, reaching below the outermost atoms; counted from a metastable form of the clean slab; its class is unchecked against measurements", "r²SCAN+rVV10": -1.6, "rev-vdW-DF2": -1.27, "RPBE-D3": -1.27, "HSE06-D3": -1.75, "ωB97M-V": -1.71}, {"member": "amorphous InGaZnO₄ with 6.9 OH per nm²", "note": "0.9 per nm²; Ti bonded to the surface's O at 1.69 Å, hydrogen-bonded, with 1 In–O, 1 Zn–O and 1 O–H bonds of the slab opened; counted from a metastable form of the clean slab; its class is unchecked against measurements", "r²SCAN+rVV10": -2.35, "rev-vdW-DF2": -1.92, "RPBE-D3": -1.94, "HSE06-D3": -2.52, "ωB97M-V": -2.41}, {"member": "amorphous HfO₂ with 6.7 OH per nm²", "note": "0.8 per nm²; Ti bonded to the surface's O at 1.71 Å, hydrogen-bonded, with 1 O–H bond of the slab opened, reaching below the outermost atoms; its class is unchecked against measurements", "r²SCAN+rVV10": -2.26, "rev-vdW-DF2": -1.87, "RPBE-D3": -1.85, "HSE06-D3": -2.45, "ωB97M-V": -2.45}, {"member": "amorphous Ta₂O₅ with 4.7 OH per nm²", "note": "0.8 per nm²; Ti bonded to the surface's O at 1.78 Å, hydrogen-bonded, with 1 O–H bond of the slab opened; counted from a metastable form of the clean slab; its class is unchecked against measurements", "r²SCAN+rVV10": -1.94, "rev-vdW-DF2": -1.69, "RPBE-D3": -1.7, "HSE06-D3": -2.16, "ωB97M-V": -1.94}], "agreement": {"margin": 0.05, "all methods": {"on_each_member's_sign": {"agree": 4, "disagree": 0}, "on_each_pair's_order": {"agree": 5, "disagree": 0, "too_close_to_tell": 1}}, "rev-vdW-DF2 against r²SCAN+rVV10": {"on_each_member's_sign": {"agree": 4, "disagree": 0}, "on_each_pair's_order": {"agree": 5, "disagree": 0, "too_close_to_tell": 1}, "mean_difference": 0.35, "mean_absolute_difference_as_percent_of_the_mean_size": 17.2, "mean_absolute_difference_in_changes_between_members_as_percent_of_their_mean_size": 23.3}, "RPBE-D3 against r²SCAN+rVV10": {"on_each_member's_sign": {"agree": 4, "disagree": 0}, "on_each_pair's_order": {"agree": 6, "disagree": 0}, "mean_difference": 0.347, "mean_absolute_difference_as_percent_of_the_mean_size": 17.1, "mean_absolute_difference_in_changes_between_members_as_percent_of_their_mean_size": 23.0}, "HSE06-D3 against r²SCAN+rVV10": {"on_each_member's_sign": {"agree": 4, "disagree": 0}, "on_each_pair's_order": {"agree": 6, "disagree": 0}, "mean_difference": -0.183, "mean_absolute_difference_as_percent_of_the_mean_size": 9.0, "mean_absolute_difference_in_changes_between_members_as_percent_of_their_mean_size": 8.9}, "ωB97M-V against r²SCAN+rVV10": {"on_each_member's_sign": {"agree": 4, "disagree": 0}, "on_each_pair's_order": {"agree": 5, "disagree": 0, "too_close_to_tell": 1}, "mean_difference": -0.09, "mean_absolute_difference_as_percent_of_the_mean_size": 4.4, "mean_absolute_difference_in_changes_between_members_as_percent_of_their_mean_size": 24.1}}}]}